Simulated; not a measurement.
{"formula": "AlB12C2", "space_group": "Cm", "property": "magnetic ordering temperature, exchange couplings and magnons", "method": {"name": "r²SCAN linear response, with a classical Monte Carlo", "program": "The DFT code and UppASD 6.0.2", "known_error": "Our tests had too few crystals with such spins to give its error."}, "notes": ["The spins are turned slightly, with all the electrons free to relax, and the energy is mapped on E = −Σ J e·e over pairs of unit vectors, so a positive J favours parallel spins.", "The magnons are from linear spin-wave theory without anisotropy.", "The Curie–Weiss temperature is much rougher than an ordering temperature, and can have the wrong sign where couplings compete.", "A coupling's neighbours are the number of such pairs that an atom of its first site has, on average.", "With the same couplings, quantum spins S would have mean-field and Curie–Weiss temperatures (S + 1)/S times as large as these classical ones.", "An element's sites are numbered as they come in the structure.", "The remaining notes are on the crystal's structure and ground state.", "r²SCAN can choose the wrong magnetic order, or give one to a crystal that really has none."], "caution": "Some of these results are doubtful; see the notes after them.", "structure": {"cell": {"a": 9.069, "b": 5.619, "c": 5.238, "beta": 120.59}, "sites": [["Al", "2a", 0, 0, 0], ["B", "2a", 0.2217, 0, 0.9607], ["B", "2a", 0.4064, 0, 0.6266], ["B", "2a", 0.4152, 0, 0.9626], ["B", "2a", 0.6026, 0, 0.6141], ["B", "4b", 0.0729, 0.3374, 0.2889], ["B", "4b", 0.2487, 0.1628, 0.3082], ["B", "4b", 0.3444, 0.2561, 0.0981], ["B", "4b", 0.47, 0.2593, 0.4977], ["C", "2a", 0.0351, 0, 0.6713], ["C", "2a", 0.7712, 0, 0.9207]], "relaxed_in": "r²SCAN", "starting_structure": "a guess, made by putting other elements into another crystal's structure, and relaxing or resizing it with learned potentials"}, "values": {"neel_temperature_K": 107, "mean_field_temperature_K": 125, "curie_weiss_temperature_K": -84, "model_keeps_the_order": true, "magnon_bandwidth_meV": 110, "fastest_magnon_speed_km_per_s": 66, "mean_spins_with_what_they_induce_μB": {"C2": 0.65}, "chief_couplings": [{"pair": "C2–C2", "distance_Å": 5.24, "neighbours": 2, "spins": "opposed", "J_meV": 0.33}, {"pair": "C2–C2", "distance_Å": 5.33, "neighbours": 4, "spins": "opposed", "J_meV": -0.56}, {"pair": "C2–C2", "distance_Å": 5.63, "neighbours": 4, "spins": "parallel", "J_meV": 0.81}, {"pair": "C2–C2", "distance_Å": 5.63, "neighbours": 2, "spins": "parallel", "J_meV": 0.27}, {"pair": "C2–C2", "distance_Å": 7.68, "neighbours": 4, "spins": "opposed", "J_meV": -3.8}, {"pair": "C2–C2", "distance_Å": 7.83, "neighbours": 2, "spins": "opposed", "J_meV": -4.16}, {"pair": "C2–C2", "distance_Å": 9.57, "neighbours": 4, "spins": "opposed", "J_meV": -0.38}, {"pair": "C2–C2", "distance_Å": 10.67, "neighbours": 4, "spins": "parallel", "J_meV": 0.46}]}, "ground_state": {"method": "r²SCAN", "program": "dft", "energy_above_hull_meV_per_atom": 0, "magnetic_order": "antiferromagnetic"}, "notes_on_the_results": {"notes": ["No d or f shell in it has a moment of over 0.25 μB, so the model takes the atoms with the largest moments for its spins. Such moments needn't act as rigid spins, so its temperatures may be far off.", "In this calculation it is an insulator, with a gap of 0.55 eV. That is judged on a k-mesh, between whose points so narrow a gap may close.", "All of one atom's couplings add up to: C2 +32.3 meV. In such a sum each counts as positive where it favours this order. The model fades them out between 7 and 14 Å, and each sum is of the faded ones, though the chief couplings are given whole. In the model, parallel spins lie 27 meV per spin above this order, with the structure held.", "In the model this order is stable against every small turn, so no spiral, canting or other order lies lower.", "The response is on a k-mesh of 147 points, with a smearing of 0.05 eV.", "The remaining notes are on the crystal's structure and ground state.", "In r²SCAN, a gap as narrow as this crystal's is often half the real one, or less."]}, "run_times": {"this_property": ["r²SCAN single point (30 atoms, 75 k-points, spin-polarised, light settings): 7 s on 16 vCPUs (AMD EPYC).", "r²SCAN single point with exchange couplings (30 atoms, 147 k-points, spin-polarised): 6.0 min on 16 vCPUs (Intel Xeon).", "UppASD, classical Heisenberg Monte Carlo temperature scan with the model's ground state and spin waves (2 spins and 98 couplings per cell, supercells of some thousands of spins): 72 s on 2 vCPUs (AMD EPYC).", "Together these used 99 vCPU-minutes."]}}